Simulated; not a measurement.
{"formula": "Ta4Pd3Se16", "space_group": "C2/m", "property": "orbital make-up of the electronic states", "method": {"name": "r²SCAN+rVV10, with Löwdin's projections of the states", "program": "our DFT code", "known_error": "In our tests on 61 crystals, our DFT code and VASP agreed within 0.05 eV on a centre and 1 point on a share nine times in ten, but another choice of orbitals often changes a share by 10 to 60% of itself, and typically moves a centre by 0.1 eV, or by 0.3 for an early metal's d and 0.7 for a metal's p."}, "notes": ["Our DFT code projects the states on free atoms' orbitals, made orthogonal by Löwdin's method, and our own script averages over energy, so counts and shares are approximate.", "A shell's centre is the mean energy of the middle 80% of its filled states, over all its element's atoms, and its marks are the means around their 10% and 90% points. Its count includes its share of the bonds, so a formally empty shell has one too.", "Energies are from the Fermi level, and states are counted down to −12 eV, or −17 for Ta 5d and Se 4p. A shell may have gaps between its marks, so its centre is a mean and needn't be a level. Weight in a distant band can pull a mark far out, and the centre too.", "Densities of states are of both spins, and are converged to about 5%, except beside narrow peaks and in dips. Those at the Fermi level are averaged over about 0.1 eV, so beside a steep edge they take in its tail.", "The rest of the states lies in shells that aren't named, such as most elements' outer s, or in no orbital, as between the atoms. Most metals' empty p shells aren't projected on, so their neighbours' counts and shares take in part of that weight.", "These states are calculated without spin–orbit coupling, which would split Se 4p and Ta 5d."], "values": {"filled_shells": {"Pd 4d": {"electrons_per_atom": 8.8, "centre_eV": -4.08, "lower_mark_eV": -5.8, "upper_mark_eV": -2.1}, "Ta 5d": {"electrons_per_atom": 3.7, "centre_eV": null, "lower_mark_eV": null, "upper_mark_eV": -1.5}, "Se 4p": {"electrons_per_atom": 4.3, "centre_eV": -3.45, "lower_mark_eV": -5.9, "upper_mark_eV": -1.2}}, "states_at_the_fermi_level_per_eV_per_atom": 0.22, "mean_states_per_eV_per_atom_in_ranges_from_the_fermi_level": {"−1.5 to 0 eV": 0.37, "−0.3 to 0 eV": 0.14, "0 to 0.3 eV": 0.32, "0 to 1.5 eV": 0.41}, "shares_at_the_fermi_level_percent": {"Se 4p": 54, "Ta 5d": 23, "Pd 4d": 17, "the rest": 7}, "states_at_the_fermi_level_per_eV_per_atom_of_its_element": {"Pd 4d": 0.29, "Ta 5d": 0.29, "Se 4p": 0.17}}, "structure": {"cell": {"a": 20.111, "b": 3.552, "c": 16.438, "beta": 119.74}, "sites": [["Pd", "2a", 0, 0, 0], ["Pd", "4i", 0.1666, 0, 0.7021], ["Ta", "4i", 0.2856, 0, 0.4149], ["Ta", "4i", 0.4181, 0, 0.1475], ["Se", "4i", 0.0165, 0, 0.2636], ["Se", "4i", 0.1204, 0, 0.9875], ["Se", "4i", 0.1077, 0, 0.5239], ["Se", "4i", 0.1863, 0, 0.8689], ["Se", "4i", 0.2267, 0, 0.2448], ["Se", "4i", 0.3131, 0, 0.5965], ["Se", "4i", 0.4295, 0, 0.3164], ["Se", "4i", 0.4575, 0, 0.8772]], "relaxed_in": "r²SCAN+rVV10", "starting_structure": "a guess, made by putting other elements into another crystal's structure, and relaxing or resizing it with learned potentials"}, "ground_state": {"method": "r²SCAN+rVV10", "program": "our DFT code", "energy_above_hull_meV_per_atom": 10, "magnetic_order": "none"}, "notes_on_the_results": {"notes": ["Part of Ta 5d lies far down, among the s bands, which pull its lower mark down to −10.0 eV, and can pull its centre too, which comes out at −3.75 eV, so neither is given as a value.", "Within 1.5 eV of the Fermi level the density of states, per eV and atom and averaged over about 0.1 eV, is highest (0.67) at the lower end of that range. Within 1.5 eV of the Fermi level it is lowest (0.12) at −0.15 eV."]}, "run_times": {"this_property": ["Our DFT code, r²SCAN+rVV10 single point with density of states (23 atoms, 10×10×10 k-mesh, 19×19×19 k-mesh for the density of states): 34 min on 16 vCPUs (Intel Xeon)."]}}